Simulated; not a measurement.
{"material": "P-3c1 Mg₄Ta₂O₉(0001) on R-3 NiTiO₃(0001)", "family": "junctions of semiconductors and insulators", "design": {"substrate": "NiTiO3", "film": "Mg4Ta2O9", "fit": 1}, "method": "One abrupt interface between two stoichiometric slabs in vacuum, at 0 K, with the film strained to the substrate. Indices are on the axes of each space group's standard setting. Each crystal was relaxed beforehand in r²SCAN+rVV10 in VASP. The learned potential PET-MAD ranked its faces and endings, and with D3 chose the arrangement, and but for magnetic metals and some other magnets set the film's thinning and inner displacements and each slab's far face, which DFT holds as they are. r²SCAN+rVV10 in our DFT code (PAW, 480 eV, dipole correction) relaxed up to 6 Å on each side of the interface, and the same atoms of each slab alone, for up to three pairs of endings. The values are those of the pair with the highest work of separation less the cost of its two cuts, which is the potential's less what the bare slabs gain in DFT. Band edges are those of the unstrained bulk crystals in HSE06, plus any spin–orbit shift from r²SCAN in VASP, lined up by the atoms' potentials in each slab's middle, and followed to the interface along any field there.", "check_against_measurements": {"summary": "The valence offsets were compared with published measurements on 103 pairs, whatever face was measured, and the conduction offsets on 40, many of them derived from measured gaps. They were 0.91 and 0.93 eV off (root mean square). Half of the valence offsets were within 0.38 eV, but 19 missed by over 1 eV, and the worst by 3.9 eV. Sorted afterwards, those with a face that is said to be made neutral by a partly filled plane, or with a warning of a field, did no better than predicting no change, and those with a gap of over 6 eV were about 1.2 eV off. The work and the dipole are unchecked. About a fifth of the library was added after this comparison: most of its magnets, ordered alloys and semimetals, every crystal of over 24 atoms, and those with Pr, Nd or a noble gas.", "properties": {"valence offset": {"bar": "missed, with a mean error in a change of 0.92 eV, against a bar of 0.35 and 1.76 for predicting no change", "least_change_taken_as_resolved": "0.95 eV"}, "conduction offset": {"bar": "missed, with a mean error in a change of 0.70 eV, against a bar of 0.35 and 1.42 for predicting no change", "least_change_taken_as_resolved": "0.95 eV"}}}, "known_limit": "Our DFT code often warns that a k-mesh, which is shifted off Γ, lacks the crystal's symmetry. For 107 bulk crystals with that warning, the HSE06 gaps were within 0.1 eV of VASP's. Its effect on the slabs is untested.", "warnings": ["HSE06 can miss a magnet's gap by over 1 eV. It makes those of iron(III)'s and chromium(III)'s oxides too wide, and those of manganese(II)'s compounds too narrow.", "Only those faces of Mg₄Ta₂O₉ that have small cells were tried, so it may have one of lower energy.", "Nothing tests how far the two crystals would react in time, or whether this interface could be grown. Other faces, endings or oxygen contents can give very different values."], "substrate": {"formula": "NiTiO3", "space_group": "R-3", "lattice_lengths_A": [5.018, 5.018, 13.658], "face": "(0001)", "cells_in_the_ending": 1, "outer_planes_before_relaxing": "Ni, O₃ at 0.9 Å, Ti at 1.7 Å, Ti at 2.4 Å", "on_the_relaxed_bare_face": "each element's outermost atom lies at a depth of 0.0 Å for Ni, 0.5 Å for O and 1.3 Å for Ti", "hse06_gap_eV": 4.17, "r2scan_rvv10_gap_without_spin_orbit_coupling_eV": 2.34, "spin_orbit_coupling_included": false, "bare_ionisation_energy_eV": 6.54, "bare_electron_affinity_eV": 2.37}, "film": {"formula": "Mg4Ta2O9", "space_group": "P-3c1", "lattice_lengths_A": [5.135, 5.135, 13.96], "face": "(0001)", "cells_in_the_ending": 1, "outer_planes_before_relaxing": "Mg, O₃ at 1.0 Å, Ta at 1.8 Å, Mg at 2.4 Å", "on_the_relaxed_bare_face": "each element's outermost atom lies at a depth of 0.0 Å for Mg, 0.4 Å for O and 1.3 Å for Ta", "note": "The lattice lengths are the unstrained crystal's, and the bare levels the strained film's.", "hse06_gap_eV": 5.89, "r2scan_rvv10_gap_without_spin_orbit_coupling_eV": 4.82, "spin_orbit_coupling_included": true, "bare_ionisation_energy_eV": 5.95, "bare_electron_affinity_eV": 0.06}, "fit": "1 cell of Mg₄Ta₂O₉(0001) on 1 of NiTiO₃(0001), with [2-1-10] along [2-1-10], in 21.8 Å² and 85 atoms; the film is strained by −2.3% and −2.3% in the plane and +1.7% along its normal", "values": {"valence_offset_eV": -0.95, "conduction_offset_eV": 0.78, "work_of_separation_J_per_m2": 2.98, "shortest_distance_across_A": 2.1, "interface_dipole_eV": -1.54, "alignment": "straddling (type I), with the lower conduction edge in NiTiO₃ and the higher valence edge in NiTiO₃"}, "standard_errors": {}, "definitions": {"valence_offset_eV": "The film's valence edge less the substrate's.", "conduction_offset_eV": "The film's conduction edge less the substrate's.", "work_of_separation_J_per_m2": "The energy to part the interface into two relaxed slabs, with the film still strained.", "shortest_distance_across_A": "The shortest distance between an atom of the substrate and one of the film.", "interface_dipole_eV": "How far joining raises the film's levels against the substrate's, from where a common vacuum level puts them."}, "search": ["the learned potential PET-MAD, with D3's dispersion, relaxed 32 placings, and has a work of separation of 3.24 J/m² for this one", "NiTiO₃ ends, before relaxing and in one cell of its face, in Ni, O₃ at 0.9 Å, Ti at 1.7 Å, Ti at 2.4 Å", "Mg₄Ta₂O₉ ends, before relaxing and in one cell of its face, in Mg, O₃ at 1.0 Å, Ta at 1.8 Å, Mg at 2.4 Å", "the potential has no spin, and was given Mg in place of Ni"], "other_endings": [], "bonding": "shortest distance across 2.10 Å (O–Ni, the film's atom first); contacts within 1.17 times their covalent radii and 0.7 Å of both atoms' shortest: O–Ni 13.8 per nm² at 2.10 Å, Mg–O 13.8 per nm² at 2.11 Å", "magnetism": ["bulk NiTiO₃ is antiferromagnetic, with 1.6 µB on Ni, which came lowest from 8 collinear starts in VASP's r²SCAN before it was relaxed, by 3 meV for each magnetic atom; longer and non-collinear orders weren't tried, and the real crystal's may differ", "in our DFT code's spheres, which differ from VASP's, its magnetic atoms nearest the interface have 1.6 µB on Ni, against 1.5 µB on Ni at the bare face; inside the slab they have 1.6 µB on Ni", "NiTiO₃'s cells are counted as magnetic ones, and its slab's moments needn't cancel", "with spins started as in the bulk, the joined cell has 0.0 µB, and its parts 0.0"], "moments_of_the_structures_atoms_bohr_magnetons": [1.55, 0.08, 0.08, 0.08, 0.01, -0.04, -0.07, -0.07, -0.07, -1.62, -1.63, -0.07, -0.07, -0.07, -0.04, 0.05, 0.07, 0.07, 0.07, 1.62, 1.62, 0.07, 0.07, 0.07, 0.05, -0.04, -0.07, -0.07, -0.07, -1.62, -1.62, -0.07, -0.07, -0.07, -0.05, 0.01, 0.03, 0.03, 0.03, 1.64, 0.0, 0.0, 0.0, 0.0, -0.0, -0.0, -0.0, -0.0, -0.0, 0.0, -0.0, -0.0, -0.0, -0.0, 0.0, -0.0, 0.0, 0.0, 0.0, 0.0, -0.0, 0.0, 0.0, 0.0, 0.0, 0.0, 0.0, 0.0, 0.0, 0.0, -0.0, 0.0, 0.0, 0.0, 0.0, 0.0, 0.0, 0.0, 0.0, -0.0, 0.01, 0.04, 0.04, 0.04, -0.0], "structure": {"cell_A": [[5.018, 0.0, 0.0], [2.509, 4.346, 0.0], [0.0, 0.0, 51.2]], "symbols": "Ni O O O Ti Ti O O O Ni Ni O O O Ti Ti O O O Ni Ni O O O Ti Ti O O O Ni Ni O O O Ti Ti O O O Ni Mg O O O Ta Mg O O O Mg Ta O O O Mg Mg O O O Ta Mg O O O Mg Ta O O O Mg Mg O O O Ta Mg O O O Mg Ta O O O Mg", "substrate_atoms": 40, "positions_from_the_learned_potential_A": [[2.51, 1.45, 6.54], [6.64, 3.08, 6.9], [4.36, 1.4, 6.9], [4.05, 4.21, 6.89], [5.02, 2.9, 7.73], [7.53, 4.35, 8.23], [5.86, 4.21, 9.1], [5.74, 1.51, 9.1], [3.46, 2.97, 9.1], [2.51, 1.45, 10.06], [5.02, 2.9, 10.59], [1.69, 0.14, 11.53], [1.79, 2.81, 11.53], [4.05, 1.39, 11.53], [2.51, 4.35, 12.33], [2.51, 1.45, 12.94], [0.82, 1.31, 13.74], [3.23, 2.98, 13.74], [3.48, 0.06, 13.74], [5.02, 2.9, 14.68], [5.02, 0.0, 15.14], [4.2, 1.59, 16.08], [4.3, 4.26, 16.08], [6.56, 2.84, 16.08], [2.51, 1.45, 16.88], [5.02, 2.9, 17.5], [3.33, 2.76, 18.29], [3.23, 0.09, 18.29], [0.97, 1.51, 18.29], [5.02, 0.0, 19.21], [2.51, 1.45, 19.77], [6.69, 3.06, 20.69], [4.32, 1.37, 20.69], [4.04, 4.26, 20.69], [5.02, 2.9, 21.48], [2.51, 4.34, 22.11], [5.86, 4.19, 22.92], [5.72, 1.52, 22.92], [3.48, 2.98, 22.92], [2.51, 1.45, 23.86], [2.51, 1.45, 44.66], [4.15, 4.22, 44.19], [4.31, 1.5, 44.19], [6.58, 2.99, 44.19], [5.01, 0.0, 43.32], [5.01, 2.9, 42.8], [6.04, 4.34, 41.83], [5.75, 1.28, 41.83], [3.25, 3.06, 41.83], [2.5, 1.45, 40.94], [7.52, 4.35, 40.33], [1.76, 2.83, 39.48], [4.07, 1.4, 39.48], [1.68, 0.11, 39.48], [5.01, 2.9, 38.49], [2.5, 1.45, 38.08], [5.76, 1.51, 37.09], [3.44, 2.94, 37.09], [5.84, 4.23, 37.08], [7.52, 4.35, 36.24], [5.01, 2.9, 35.61], [3.97, 4.34, 34.73], [6.78, 3.08, 34.73], [4.29, 1.27, 34.73], [2.51, 1.45, 33.87], [7.52, 4.35, 33.23], [3.33, 0.12, 32.38], [3.24, 2.82, 32.38], [0.95, 1.39, 32.38], [5.01, 2.9, 31.4], [2.51, 1.45, 30.98], [4.19, 4.22, 29.99], [4.28, 1.52, 29.99], [6.57, 2.95, 29.99], [7.52, 4.35, 29.14], [5.01, 2.9, 28.51], [6.06, 4.34, 27.65], [5.75, 1.27, 27.65], [3.24, 3.07, 27.65], [2.51, 1.45, 26.77], [7.53, 4.34, 26.14], [1.77, 2.82, 25.31], [4.06, 1.4, 25.31], [1.69, 0.12, 25.31], [5.02, 2.9, 24.36]], "relaxed_positions_A": [[2.51, 1.45, 6.54], [6.64, 3.08, 6.9], [4.36, 1.4, 6.9], [4.05, 4.21, 6.89], [5.02, 2.9, 7.73], [7.53, 4.35, 8.23], [5.86, 4.21, 9.1], [5.74, 1.51, 9.1], [3.46, 2.97, 9.1], [2.51, 1.45, 10.06], [5.02, 2.9, 10.59], [1.69, 0.14, 11.53], [1.79, 2.81, 11.53], [4.05, 1.39, 11.53], [2.51, 4.35, 12.33], [2.51, 1.45, 12.94], [0.82, 1.31, 13.74], [3.23, 2.98, 13.74], [3.48, 0.06, 13.74], [5.02, 2.9, 14.68], [5.02, 0.0, 15.14], [4.2, 1.59, 16.08], [4.3, 4.26, 16.08], [6.56, 2.84, 16.08], [2.51, 1.45, 16.88], [5.02, 2.9, 17.5], [3.33, 2.76, 18.29], [3.23, 0.09, 18.29], [0.97, 1.51, 18.29], [5.02, -0.0, 19.26], [2.51, 1.45, 19.7], [6.7, 3.04, 20.66], [4.3, 1.37, 20.66], [4.05, 4.28, 20.66], [5.02, 2.9, 21.45], [2.51, 4.34, 22.1], [5.84, 4.21, 22.88], [5.74, 1.53, 22.88], [3.47, 2.96, 22.88], [2.5, 1.45, 23.87], [2.5, 1.45, 44.65], [4.15, 4.22, 44.18], [4.3, 1.5, 44.18], [6.58, 2.99, 44.18], [5.01, 0.0, 43.31], [5.01, 2.9, 42.79], [6.04, 4.34, 41.82], [5.75, 1.28, 41.82], [3.24, 3.06, 41.82], [2.5, 1.45, 40.93], [7.52, 4.34, 40.32], [1.75, 2.83, 39.47], [4.07, 1.4, 39.47], [1.68, 0.11, 39.47], [5.01, 2.9, 38.48], [2.5, 1.45, 38.07], [5.76, 1.51, 37.08], [3.44, 2.94, 37.08], [5.83, 4.23, 37.07], [7.52, 4.34, 36.23], [5.01, 2.9, 35.6], [3.97, 4.34, 34.72], [6.78, 3.08, 34.72], [4.29, 1.27, 34.72], [2.5, 1.45, 33.86], [7.52, 4.34, 33.22], [3.33, 0.12, 32.37], [3.24, 2.82, 32.37], [0.95, 1.39, 32.37], [5.01, 2.9, 31.39], [2.5, 1.45, 30.97], [4.19, 4.22, 29.98], [4.28, 1.52, 29.98], [6.57, 2.95, 29.98], [7.52, 4.34, 29.14], [5.01, 2.9, 28.5], [6.05, 4.34, 27.63], [5.75, 1.27, 27.63], [3.24, 3.07, 27.63], [2.5, 1.45, 26.75], [7.52, 4.34, 26.12], [1.77, 2.82, 25.28], [4.06, 1.4, 25.29], [1.68, 0.12, 25.28], [5.01, 2.9, 24.31]], "largest_force_eV_per_A": 0.044}, "run_times": ["structure search with the learned potential PET-MAD and D3 (85 atoms): 231 s on 16 vCPUs (AMD EPYC).", "r²SCAN+rVV10 potentials and edges of a bulk crystal in our DFT code, 2 runs (20 to 30 atoms): 8 to 50 s each on 16 vCPUs (AMD EPYC, Intel Xeon).", "HSE06 band edges of a bulk crystal in our DFT code, 2 runs (20 to 30 atoms): 26 s each on 60 vCPUs (AMD EPYC, Intel Xeon).", "r²SCAN+rVV10 relaxation of a slab in our DFT code, 3 runs (40 to 85 atoms): 42 to 382 s each on 16 vCPUs (AMD EPYC, Intel Xeon).", "r²SCAN+rVV10 single point of a slab in our DFT code, 3 runs (40 to 85 atoms): 22 to 229 s each on 16 vCPUs (AMD EPYC)."]}